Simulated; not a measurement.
{"formula": "AgRhGeS4", "space_group": "Imma", "property": "lattice thermal conductivity", "of": {"temperature_K": 300}, "method": {"name": "the phonons' Boltzmann equation with three-phonon, four-phonon and isotope scattering, and wave-like tunnelling between branches, on forces from r²SCAN", "program": "The DFT code, phono3py 4.13 and FourPhonon 1.3, with our own scripts for the force constants", "known_error": "In our test of r²SCAN near 300 K on 44 crystals that are bonded in three dimensions, it lay typically 13% above single crystals' measured values and 50% above polycrystals', and one in ten was off by a factor of 2."}, "notes": ["The crystal is taken as perfectly ordered, and any mixing of its elements on one kind of site, as in a solid solution, would usually lower the conductivity, and greatly if their masses differ widely.", "The conductivity is a mean over directions, for the perfect lattice as it is at 0 K, whether or not that survives to this temperature.", "The force constants were fitted to the forces in 100 randomly displaced supercells, with Born charges found by perturbation theory with r²SCAN.", "The strongest bonds set the cubic forces' share, which says little of a loosely held atom.", "The carriers' medians are weighted by the heat that each mode carries, and that of the free path needn't be the product of the other two. These medians follow whichever modes still carry the heat, so more scattering can raise them.", "Branches are counted from the lowest at each wavevector.", "The phonons' mesh has 630 wavevectors, and a listed mode's share of the heat is that of all its equivalent wavevectors together. The modes nearest Γ also stand for the longer waves that the mesh misses, so their shares, and those of the lowest frequencies, depend on the mesh.", "Tunnelling between branches is in the conductivity, and is left out of the shares of the heat and of the medians.", "An element's sites are numbered in the order in which the structure lists them.", "Wavevectors q are in the reciprocal axes of the conventional cell.", "The remaining notes are on the crystal's structure and ground state.", "r²SCAN puts Cu's and Ag's filled d levels too high, so such a compound's gap is typically 0.6 to 1.1 eV too narrow, and can close."], "values": {"conductivity_W_per_m_K": 5.1, "conductivity_by_axis_W_per_m_K": {"a": 4.9, "b": 5.4, "c": 5.0}, "isotopically_pure_conductivity_W_per_m_K": 5.1, "conductivity_in_100_nm_grains_W_per_m_K": 2.9, "conductivity_by_axis_within_one_100_nm_grain_W_per_m_K": {"a": 2.8, "b": 3.2, "c": 2.6}, "frequency_below_which_heat_is_carried_in_100_nm_grains_cm-1": {"50%": 61, "90%": 191}, "percent_of_heat_by_the_lowest_three_branches_in_100_nm_grains": 57, "lattice_thermal_diffusivity_mm2_per_s": 2.6, "isochoric_heat_capacity_MJ_per_m3_K": 1.96, "heat_carriers": {"median_free_path_nm": 75, "median_speed_km_per_s": 2.5, "median_lifetime_ps": 27, "percent_of_heat_capacity_that_carries_half_the_heat": 0.52}, "frequency_below_which_heat_is_carried_cm-1": {"50%": 42, "90%": 146}, "percent_of_heat_by_frequency_cm-1": {"0 to 25": 20, "25 to 50": 42, "50 to 75": 14, "75 to 100": 1, "100 to 125": 7, "125 to 150": 7, "150 to 175": 3, "175 to 200": 2, "200 to 225": 1, "over 225": 4}, "percent_of_heat_by_branch": {"1": 25, "2": 27, "3": 24, "4": 1, "5": 1, "6": 0, "7 to 42": 24}, "modes_that_carry_the_most_heat": [{"branch": 3, "at": "q = (1/9, 0, 0)", "equivalent_wavevectors": 2, "frequency_cm-1": 27, "speed_km_per_s": 5.1, "lifetime_ps": 100, "percent_of_heat": 3.8}, {"branch": 3, "at": "q = (0, 0, 1/5)", "equivalent_wavevectors": 2, "frequency_cm-1": 33, "speed_km_per_s": 4.9, "lifetime_ps": 77, "percent_of_heat": 3.8}, {"branch": 3, "at": "q = (0, 1/7, 0)", "equivalent_wavevectors": 2, "frequency_cm-1": 36, "speed_km_per_s": 5.2, "lifetime_ps": 69, "percent_of_heat": 3.7}, {"branch": 3, "at": "q = (1/9, 0, 1/5)", "equivalent_wavevectors": 4, "frequency_cm-1": 44, "speed_km_per_s": 4.9, "lifetime_ps": 33, "percent_of_heat": 2.6}, {"branch": 3, "at": "q = (1/9, 1/7, 0)", "equivalent_wavevectors": 4, "frequency_cm-1": 42, "speed_km_per_s": 4.8, "lifetime_ps": 33, "percent_of_heat": 2.4}, {"branch": 2, "at": "q = (0, 1/7, 0)", "equivalent_wavevectors": 2, "frequency_cm-1": 21, "speed_km_per_s": 3.1, "lifetime_ps": 110, "percent_of_heat": 2.2}, {"branch": 1, "at": "q = (1/9, 0, 1/5)", "equivalent_wavevectors": 4, "frequency_cm-1": 21, "speed_km_per_s": 2.6, "lifetime_ps": 93, "percent_of_heat": 2.1}, {"branch": 2, "at": "q = (1/9, 1/7, 1/5)", "equivalent_wavevectors": 8, "frequency_cm-1": 32, "speed_km_per_s": 2.8, "lifetime_ps": 45, "percent_of_heat": 2.1}], "heat_capacity_weighted_anharmonic_linewidth_percent_of_frequency": 1.3, "cubic_forces_at_classical_thermal_displacements_percent_of_harmonic": 15, "four_phonon_percent_of_heat_carrying_phonons_scattering": 5, "tunnelling_percent_of_conductivity": 4}, "structure": {"cell": {"a": 7.206, "b": 7.272, "c": 10.053}, "sites": [["Ag", "4e", 0, 0.25, 0.6177], ["Rh", "4a", 0, 0, 0], ["Ge", "4c", 0.25, 0.25, 0.25], ["S", "8h", 0, 0.0218, 0.2357], ["S", "8i", 0.2136, 0.25, 0.0132]], "relaxed_in": "r²SCAN", "starting_structure": "a guess, made by putting other elements into another crystal's structure, and relaxing or resizing it with learned potentials"}, "ground_state": {"method": "r²SCAN", "program": "dft", "energy_above_hull_meV_per_atom": 0, "magnetic_order": "none"}, "notes_on_the_results": {"notes": ["The conductivity would be 6% higher without four-phonon scattering, and unchanged in the relaxation-time approximation.", "Our own correction for the longest sound waves, which phono3py's mesh samples poorly, gives 16% of the conductivity.", "The grains' walls are taken to scatter every phonon. The conductivity in grains includes 0.18 W/(m K) of tunnelling, which was calculated again with the walls' scattering added to the modes' widths. The values by axis within one grain include tunnelling.", "Tunnelling isn't calculated again for the mean values without four-phonon scattering and with one isotope of each element, but is held at 0.18 W/(m K).", "By the fitted force constants, the lowest optical mode at Γ is 82 cm⁻¹, moving the atoms mostly along b, with 96% of its kinetic energy on Ag; and the lowest mode of the waves that double the cell, at q = (1/2, 0, 1/2), is 49 cm⁻¹, moving the atoms mostly along b, with 44% of its kinetic energy on Ag, 21% on S (11% on S1 and 10% on S2), 20% on Rh and 16% on Ge. A mode can be low because its atoms are heavy, so these shares needn't show which atom is held most loosely.", "A separate calculation of its harmonic spectrum, by frozen waves, found no imaginary mode at its own wavevectors."]}, "run_times": {"this_property": ["Drawing of randomly displaced supercells: 1 s on 4 vCPUs (AMD EPYC).", "r²SCAN single point, 104 runs: from 8 s (42 atoms, 9 k-points) to 33 s (42 atoms, 24 k-points) on 16 vCPUs, summing to 27 min.", "r²SCAN DFPT permittivity and Born charges with their ground state (14 atoms, 108 k-points, further k-points of its own for the field's response): 45 s on 16 vCPUs (AMD EPYC).", "phono3py and FourPhonon, phonon Boltzmann transport with three-phonon scattering and randomly sampled four-phonon processes, after a fit of force constants to given forces (14 atoms, 630 three-phonon q-points): 3.5 min on 16 vCPUs (Intel Xeon).", "Together these used 8.3 vCPU-hours."]}}